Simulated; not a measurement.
{"formula": "Sc8PdIn3", "space_group": "P6_3mc", "property": "orbital make-up of the electronic states", "method": {"name": "r²SCAN, with Löwdin's projections of the states", "program": "our DFT code", "known_error": "In our tests on 61 crystals, our DFT code and VASP agreed within 0.05 eV on a centre and 1 point on a share nine times in ten, but another choice of orbitals often changes a share by 10 to 60% of itself, and typically moves a centre by 0.1 eV, or by 0.3 for an early metal's d and 0.7 for a metal's p."}, "notes": ["Our DFT code projects the states on free atoms' orbitals, made orthogonal by Löwdin's method, and our own script averages over energy, so counts and shares are approximate.", "A shell's centre is the mean energy of the middle 80% of its filled states, over all its element's atoms, and its marks are the means around their 10% and 90% points. Its count includes its share of the bonds, so a formally empty shell has one too.", "Energies are from the Fermi level, and states are counted down to −12 eV, or −17 for Sc 3d, In 5s and In 5p. A shell may have gaps between its marks, so its centre is a mean and needn't be a level. Weight in a distant band can pull a mark far out, and the centre too.", "Densities of states are of both spins, and are converged to about 5%, except beside narrow peaks and in dips. Those at the Fermi level are averaged over about 0.1 eV, so beside a steep edge they take in its tail.", "The rest of the states lies in shells that aren't named, such as most elements' outer s, or in no orbital, as between the atoms. Most metals' empty p shells aren't projected on, so their neighbours' counts and shares take in part of that weight.", "The d shell of Sc is wide enough to take in part of the neighbours' states, so its weight in the filled states and at the Fermi level can be too high.", "These states are calculated without spin–orbit coupling, which would split In 5p."], "caution": "The crystal's structure or ground state is in some doubt; see the notes after the results.", "structure": {"cell": {"a": 9.866, "c": 6.407}, "sites": [["Sc", "2a", 0, 0, 0], ["Sc", "2b", "1/3", "2/3", 0.1242], ["Sc", "6c", 0.1747, 0.8253, 0.7672], ["Sc", "6c", 0.4765, 0.5235, 0.4881], ["Pd", "2b", "1/3", "2/3", 0.7166], ["In", "6c", 0.1644, 0.8356, 0.2459]], "relaxed_in": "r²SCAN", "starting_structure": "a guess, made by putting other elements into another crystal's structure, and relaxing or resizing it with learned potentials"}, "values": {"filled_shells": {"Sc 3d": {"electrons_per_atom": 1.8, "centre_eV": -1.48, "lower_mark_eV": -4.2, "upper_mark_eV": -0.4}, "Pd 4d": {"electrons_per_atom": 9.2, "centre_eV": -3.87, "lower_mark_eV": -4.1, "upper_mark_eV": -3.4}, "In 5s": {"electrons_per_atom": 1.3, "centre_eV": -6.05, "lower_mark_eV": -7.1, "upper_mark_eV": -3.6}, "In 5p": {"electrons_per_atom": 2.9, "centre_eV": -2.06, "lower_mark_eV": -4.0, "upper_mark_eV": -0.8}}, "states_at_the_fermi_level_per_eV_per_atom": 0.49, "mean_states_per_eV_per_atom_in_ranges_from_the_fermi_level": {"−1.5 to 0 eV": 0.75, "−0.3 to 0 eV": 0.34, "0 to 0.3 eV": 0.95, "0 to 1.5 eV": 1.26}, "shares_at_the_fermi_level_percent": {"Sc 3d": 82, "In 5p": 7, "Pd 4d": 2, "the rest": 9}, "states_at_the_fermi_level_per_eV_per_atom_of_its_element": {"Sc 3d": 0.59, "Pd 4d": 0.1, "In 5s": 0.005, "In 5p": 0.14}}, "ground_state": {"method": "r²SCAN", "program": "our DFT code", "energy_above_hull_meV_per_atom": 3, "magnetic_order": "antiferromagnetic"}, "notes_on_the_results": {"notes": ["Within 1.5 eV of the Fermi level the density of states, per eV and atom and averaged over about 0.1 eV, is highest (1.66) at +0.65 eV. Within 1.5 eV of the Fermi level it is lowest (0.34) at −0.20 eV.", "The remaining notes are on the crystal's structure and ground state.", "DFT often gives a metal weak moments that the real one lacks, so this one's may not be real."]}, "run_times": {"this_property": ["Our DFT code, r²SCAN single point with density of states (48 atoms, 72 k-points, 280-point k-mesh for the density of states, spin-polarised): 58 min on 16 vCPUs (Intel Xeon)."]}}